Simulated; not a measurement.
{"film": "amorphous In–Zn oxide (In:Zn = 1:5)", "defect": "an oxygen vacancy", "series": "Oxygen vacancies in amorphous In–Zn oxide (In:Zn = 1:5), from site to site", "method": "Plane-wave PAW DFT in our DFT code, at the one k-point (¼, ¼, ¼) and at the film's own fixed lattice. r²SCAN found the structures, with the middle of a smooth cutoff at 330 eV in the searches and then at 540 eV. HSE06, DD-PBE0 and HISS are single points at those structures, at 510 eV. DD-PBE0 has 1/ε∞ = 0.253 of exact exchange, by the film's calculated ε∞, and HISS is a double range-separated hybrid. An even number of electrons was relaxed without spin, and then tested for a lower magnetic state in r²SCAN, but in the hybrids only at saddles with a narrow gap. \"HSE06, relaxed\" is no single point, but has each structure converged again in HSE06. At each charge DFT relaxed starting structures about the site, and for a full shell that stayed there a learned potential proposed more. The lowest form at the site was taken, which needn't be the lowest in the cell. Where hops were searched, it then settled, step by step, into any lower minimum that it reaches with its electrons kept, either over less than 0.2 eV or, if that minimum is no hop away, by a way no higher than its lowest hop. Values are for the settled form unless they say otherwise. A vacancy lies at that O site of the perfect film which is left over when all O are matched to those by the least movement, so it can move while trapped electrons stay on some of the same metals. An ionised one often settles at another site, and its main level then includes that move. Annealing, which wasn't done, would let an ionised one find lower sites and the glass close up further about it, and so raise its levels. A hop moves an O or H by over 1.5 Å to another site, or changes what an H is bonded to. It keeps any trapped electrons at every minimum and saddle on its way, and in r²SCAN has a barrier back of at least 0.15 eV. Its barrier is r²SCAN's highest saddle over the start, with no zero-point energy or correction for images. Where it has several, those within 0.1 eV of that one were tested too, and some lower ones, as where its prefactor is large. Its rate adds the waiting time over any of them that lengthens the wait by a quarter or more in some method. An untested one may still be the slowest. A rate is along that one way, and counts no time in any minimum but the start. A hop's end may fall further. A single hop may be undone, so these aren't the activation energies of diffusion. Climbing-image nudged elastic bands (NEBs) ran towards the likeliest neighbouring minima. A saddle was sought at each hump, and any that converged was relaxed down both sides, until saddles, or NEBs with no hump, joined the two ends, or a few rounds had run. The lowest hops found are given, with each sort of end in turn. Rates are from harmonic transition-state theory with quantum modes and no thermal expansion, times Skodje and Truhlar's tunnelling factor for a parabolic barrier. A prefactor is one saddle's rate divided by exp(−barrier/kT), so it includes the zero-point energy, which the barrier leaves out. Every method's rate has r²SCAN's prefactor, in which any other mode within 15 cm⁻¹ of zero counts as 15. The modes are the whole cell's, at the lower cutoff. Structures and charges are r²SCAN's. In, Ga and Zn count as bonded to O within 2.65, 2.35 and 2.5 Å, and to H within 2.45, 2.2 and 2.25. A bond to O is broken or made if it passes that by 0.15 Å on both sides. Coordinates are in Å from the O, the vacant site, the H or the middle of two H.", "film's_making": "The film is modelled by 6 cubic, periodic and stoichiometric cells of 150 atoms, with no surface and no hydrogen of their own. A learned potential cooled each from a melt, at 30 K/ps from 1,900 to 700 K, at no pressure. Most compositions were cooled more slowly, but those like this one then tend to crystallise. 2 more of this film's cells were dropped for beginning to crystallise. r²SCAN relaxed the cells to zero pressure, though a cube keeps a shear stress of about 1 GPa, and aged them: it put a vacancy (neutral, and +2) or a proton at each O, or a hydride beside each metal atom, relaxed, undid that and relaxed again, and kept any form that was over 0.04 eV lower with no O–O or metal–metal bond. A wider search can still find lower ones. A sputtered or ALD film isn't made so, and its structure may differ.", "known_errors": "At 34 sites r²SCAN's search was repeated with twice the effort and another seed. Of their 50 lowest barriers, 37 stayed within 0.05 eV. The rest moved by a median of 24%, and three several-fold, mostly as the defect began in another form. At the full cutoff and with opposite finite differences, 12 hops' r²SCAN prefactors moved by 0.08 of a decade (root mean square; 20%), but the harmonic approximation itself wasn't tested. Converged again in cells eight times as large, in r²SCAN at the lower cutoff, 61 barriers moved by 0.10 eV (root mean square; 12% of their mean), and most where the defect rearranges the film widely. Nine more had saddles whose filled level lay over r²SCAN's conduction edge or within 0.3 eV of it, and at least four of those ionised. Even with their electrons kept at the defect, the nine fell by 25% on average (17% in HSE06 at those structures), and two by over 75%. At the same structures, 31 r²SCAN barriers differed in VASP by 0.05 eV (root mean square; 6%). Against the RPA at the same structures, 36 barriers of defects with H were on average 12% lower in r²SCAN, and 7 to 8% in HSE06 and DD-PBE0, while HISS's scattered by 12%. For 24 of bare vacancies, the root mean square difference was 5% in HSE06 and DD-PBE0, 10% in r²SCAN and 14% in HISS. ", "lab_check": "We found no measured barrier or rate that is known to be this defect's, so these values are unchecked. Models of films' anneals and transistors' drift that were built on like calculations have missed their tests against measurements.", "cell": {"atoms": "In12 Zn60 O78", "side_Å": 12.18, "film's_density_g/cm³": 5.92}, "site": "cell 5, site 147 (In2Zn2), an O that was chosen at random, apart from its cell's others", "charges": [{"charge": "+2", "start": {"vacant_O_site_in_the_perfect_film": {"its_metals_(and_how_many_O_each_has)": "Zn at 2.00 Å (4 O), Zn at 2.11 Å (4 O), In at 2.15 Å (6 O), In at 2.21 Å (5 O)", "Bader_charge_e": -1.29, "electron's_potential_energy_over_the_mean_at_O_eV": 0.19}}, "search": "11 relaxations at neighbouring places, 21 NEBs and 20 saddles", "hops": [{"hop": "the vacancy moves", "saddles_on_the_way": 2, "film's_change": {"furthest_move": "O by 1.91 Å", "move_over_0.5_Å": "2 O and 2 Zn", "bonds_broken": "1 In–O and 3 Zn–O", "bonds_made": "2 In–O and 4 Zn–O"}, "saddle": {"its_unstable_mode_moves_most": "O", "moving_O's_metals": "Zn at 2.06 Å (4 O), Zn at 2.10 Å (4 O), In at 2.21 Å (5 O)", "atoms_within_3.5_Å_of_the_moving_O_xyz": "O 0.00 0.00 0.00; Zn -0.85 -0.08 -1.88; Zn -1.40 1.56 0.18; In 1.24 -1.76 0.51; In -1.81 -1.20 1.60; O -1.14 1.86 -1.73; In 2.49 1.05 -0.87; O 0.09 -1.67 2.30; O 2.75 -1.05 -0.76; O 0.47 -0.91 -2.99; O -3.03 0.36 0.93; Zn 0.42 2.42 2.21; O 0.65 -3.21 -0.91", "imaginary_wavenumber_cm⁻¹": 140}, "end": {"metals_about_the_emptied_site": "In2Zn2"}, "end_over_the_start_eV": {"r²SCAN": 0.72, "HSE06": 0.8, "DD-PBE0": 0.8, "HISS": 0.79, "HSE06, relaxed": 0.8}, "barrier_eV": {"r²SCAN": 0.91, "HSE06": 0.98, "DD-PBE0": 0.99, "HISS": 1.0, "HSE06, relaxed": 0.99}, "barrier's_range_across_methods": {"eV": 0.09, "percent_of_their_mean": 10}, "zero-point_change_eV": 0.02, "rates": {"100 °C": {"prefactor_THz": 2.0, "log10_of_the_rate_per_second": {"r²SCAN": 0.0, "HSE06": -1.0, "DD-PBE0": -1.0, "HISS": -1.3, "HSE06, relaxed": -1.0}, "range_in_decades": 1.3}, "250 °C": {"prefactor_THz": 2.2, "log10_of_the_rate_per_second": {"r²SCAN": 3.6, "HSE06": 2.9, "DD-PBE0": 2.8, "HISS": 2.7, "HSE06, relaxed": 2.8}, "range_in_decades": 0.9}, "400 °C": {"prefactor_THz": 2.3, "log10_of_the_rate_per_second": {"r²SCAN": 5.6, "HSE06": 5.0, "DD-PBE0": 5.0, "HISS": 4.9, "HSE06, relaxed": 5.0}, "range_in_decades": 0.7}}}, {"hop": "the vacancy moves", "saddles_on_the_way": 1, "film's_change": {"furthest_move": "O by 2.42 Å", "move_over_0.5_Å": "2 O, 3 Zn and 1 In", "bonds_broken": "2 In–O and 3 Zn–O", "bonds_made": "2 In–O"}, "saddle": {"its_unstable_mode_moves_most": "O", "moving_O's_metals": "Zn at 1.88 Å (3 O), Zn at 1.92 Å (4 O), In at 2.56 Å (5 O), In at 2.60 Å (6 O)", "atoms_within_3.5_Å_of_the_moving_O_xyz": "O 0.00 0.00 0.00; Zn -0.92 -0.60 -1.53; Zn -0.51 1.71 0.70; In 1.20 -2.05 0.94; In 2.44 0.83 -0.30; O 1.47 1.82 1.30; O 0.49 -1.20 -2.62; O 2.70 -1.33 -0.26; O 0.00 -1.65 2.57; In -2.02 -1.41 2.15; O -2.85 -0.58 -1.53", "imaginary_wavenumber_cm⁻¹": 75}, "end": {"metals_about_the_emptied_site": "InZn3"}, "end_over_the_start_eV": {"r²SCAN": 0.91, "HSE06": 0.97, "DD-PBE0": 0.97, "HISS": 0.95, "HSE06, relaxed": 0.97}, "barrier_eV": {"r²SCAN": 1.34, "HSE06": 1.41, "DD-PBE0": 1.41, "HISS": 1.42, "HSE06, relaxed": 1.41}, "barrier's_range_across_methods": {"eV": 0.08, "percent_of_their_mean": 6}, "zero-point_change_eV": 0.01, "rates": {"100 °C": {"prefactor_THz": 7.7, "log10_of_the_rate_per_second": {"r²SCAN": -5.3, "HSE06": -6.2, "DD-PBE0": -6.2, "HISS": -6.4, "HSE06, relaxed": -6.2}, "range_in_decades": 1.1}, "250 °C": {"prefactor_THz": 8.9, "log10_of_the_rate_per_second": {"r²SCAN": 0.0, "HSE06": -0.6, "DD-PBE0": -0.7, "HISS": -0.8, "HSE06, relaxed": -0.7}, "range_in_decades": 0.8}, "400 °C": {"prefactor_THz": 9.4, "log10_of_the_rate_per_second": {"r²SCAN": 2.9, "HSE06": 2.4, "DD-PBE0": 2.4, "HISS": 2.3, "HSE06, relaxed": 2.4}, "range_in_decades": 0.6}}}, {"hop": "the vacancy moves", "saddles_on_the_way": 1, "film's_change": {"furthest_move": "O by 2.95 Å", "move_over_0.5_Å": "4 O and 7 Zn", "bonds_broken": "1 In–O and 11 Zn–O", "bonds_made": "2 In–O and 8 Zn–O"}, "saddle": {"its_unstable_mode_moves_most": "O", "moving_O's_metals": "Zn at 1.90 Å (3 O), Zn at 2.17 Å (4 O), In at 2.19 Å (5 O), In at 2.47 Å (6 O)", "atoms_within_3.5_Å_of_the_moving_O_xyz": "O 0.00 0.00 0.00; Zn -1.36 -0.10 -1.32; Zn -0.75 1.93 0.64; In 0.91 -1.64 1.13; In 2.18 1.14 -0.24; O -1.29 1.92 -1.28; O 2.53 -1.01 0.01; O 1.20 2.07 1.41; O -0.40 -1.27 2.72; O 0.33 -3.22 -0.12", "imaginary_wavenumber_cm⁻¹": 50}, "end": {"metals_about_the_emptied_site": "Zn4"}, "end_over_the_start_eV": {"r²SCAN": 0.93, "HSE06": 1.02, "DD-PBE0": 1.03, "HISS": 1.1, "HSE06, relaxed": 1.03}, "barrier_eV": {"r²SCAN": 1.62, "HSE06": 1.74, "DD-PBE0": 1.74, "HISS": 1.79, "HSE06, relaxed": 1.74}, "barrier's_range_across_methods": {"eV": 0.17, "percent_of_their_mean": 10}, "zero-point_change_eV": 0.02, "rates": {"100 °C": {"prefactor_THz": 8.9, "log10_of_the_rate_per_second": {"r²SCAN": -8.9, "HSE06": -10.5, "DD-PBE0": -10.6, "HISS": -11.3, "HSE06, relaxed": -10.6}, "range_in_decades": 2.3}, "250 °C": {"prefactor_THz": 11.0, "log10_of_the_rate_per_second": {"r²SCAN": -2.6, "HSE06": -3.7, "DD-PBE0": -3.7, "HISS": -4.2, "HSE06, relaxed": -3.7}, "range_in_decades": 1.7}, "400 °C": {"prefactor_THz": 12.0, "log10_of_the_rate_per_second": {"r²SCAN": 0.9, "HSE06": 0.1, "DD-PBE0": 0.0, "HISS": -0.4, "HSE06, relaxed": 0.0}, "range_in_decades": 1.3}}}]}, {"charge": "0", "start": {"vacant_O_site_in_the_perfect_film": {"its_metals_(and_how_many_O_each_has)": "Zn at 2.00 Å (4 O), Zn at 2.11 Å (4 O), In at 2.15 Å (6 O), In at 2.21 Å (5 O)", "Bader_charge_e": -1.29, "electron's_potential_energy_over_the_mean_at_O_eV": 0.19}, "trapped_electrons": {"of_the_highest_filled_level": "In with 3 O has 20% (and gains 0.78 e), Zn with 3 O has 14% (and gains 0.30 e)", "closest_of_those_metals": "In–Zn at 2.68 Å, against 3.68 in the perfect film"}}, "search": "12 relaxations at neighbouring places, 11 NEBs and 16 saddles", "ionising": "It can give electrons to the conduction band. In r²SCAN the lowest such way found has its top 0.32 eV over the start. That is only an upper bound, and has no rate, since the band lies well over its true edge at this k-point.", "hops": "None with a converged saddle and its electrons trapped all the way was found within about 3.5 eV, which doesn't show that there is none."}], "note_on_the_runs": "A run of rough relaxations has up to four, with the time of all and the steps of the longest.", "run_times": ["rough r²SCAN relaxations of a search, in our DFT code, 6 runs (149 atoms): 103 to 244 s each on 8 vCPUs (AMD EPYC, Intel Xeon).", "rough r²SCAN bands, with their saddles and descents, in our DFT code, 32 runs (149 atoms): 100 to 870 s each on 8 vCPUs (AMD EPYC, Intel Xeon).", "r²SCAN saddle search and single point, in our DFT code, 4 runs (149 atoms): 161 to 298 s each on 8 vCPUs (AMD EPYC).", "single points in HSE06, DD-PBE0, HISS, with the search for lower states, in our DFT code, 6 runs (149 atoms): 31 to 43 s each on one H200.", "HSE06 saddle search and single point, in our DFT code, 3 runs (149 atoms): 22 to 31 s each on one H200.", "r²SCAN relaxation and single point, in our DFT code, 3 runs (149 atoms): 134 to 199 s each on 8 vCPUs (AMD EPYC).", "HSE06 relaxation and single point, in our DFT code, 3 runs (149 atoms): 18 to 22 s each on one H200.", "the whole cell's rough r²SCAN force constants, by finite differences, in our DFT code, 4 runs (149 atoms): 119 to 139 s each on one H200."]}